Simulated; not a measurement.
{"series": "Thermal ALD on θ-CuAl₂(001) from Cu(hfac)2", "what_changes": "the co-reactant", "about": "These values are gathered from the members' own records, and the series may have further members that aren't given here. A pair of members is compared in the methods that have both. The methods disagree on it if two put it in opposite orders, each by more than any stated margin, and it's otherwise too close to tell if one is within that margin. Signs are counted likewise. A percentage is null where the mean size is within the margin. Agreement between methods doesn't show that they're right.", "quantities": [{"quantity": "the width of the film's window of self-limited growth up to 400 °C, in K (25 for each temperature in it)", "methods_and_checks": ["Our own mean-field simulations of thermal ALD on one face of the film, every 25 °C from 50 to 650 °C, with rate constants from plane-wave DFT: rev-vdW-DF2's structures and vibrations, and each functional's single points. Doses are 10 Pa of the precursor for 2 s and 100 Pa of each co-reactant for 10 s. optB88-vdW is close kin to rev-vdW-DF2, and RPBE has no dispersion, which can give a molecule a false barrier to landing. The model has only the film's own surface and buries free carbon only where a quantity says so, so it can miss the decomposition that ends a real window. It assumes that by-products never return, so that an uphill cycle can run, that a dose of Si or B limits itself, and that just one layer of a compound film can react in a cycle, and mixes freely. It also assumes that H and a co-reactant's own species don't crowd the precursor's, though in DFT's layers they do. Many windows rest on that, so a note gives rev-vdW-DF2's value with shared crowding where it differs. Each cycle has its own list of steps, whose choice can change a carbon-bearing precursor's growth hundreds of times, and decide whether there is any. A full layer can jam, since a step's products need their whole size in it, which can give a false lack of growth. Growth can be very sensitive to those sizes: making one residue 7% smaller cut one cycle's a hundredfold, and giving fragments that differ only in H their own sizes, in place of one, moved some onsets by over 200 K, in several functionals alike. Growth counts as the film's where it's near its composition, the precursor doesn't go on depositing with its residues, and no one foreign solid stays favoured, with over one atom a nm² of its foreign elements on the face, through all the doses (in unlimited growth, the precursor's) of the last cycle, or of most of the last ones where they swing. One usually is after some dose, so a real film may be impure. Growth doesn't count as self-limited where a longer dose of the precursor, or of a co-reactant with Al or Zn, was found to raise the deposit steeply, to several layers. All four functionals put every checked deposition from a halide, a carbonyl or RuO4 too far uphill, by about half of its enthalpy's mean size, so a lack of growth, or etching, may be false even where they agree. This model missed our pass mark against published processes (70% of each outcome right, and temperatures within 50 K, better than guessing their median and 75% in order). So did an earlier version, whose cases guided its changes. It ran at its own doses, on flat faces, and is fitted to no case, but wasn't built blind to any. Growth counted, self-limited or not, at any temperature that the paper tried, unless one foreign solid stayed favoured. The figures are rev-vdW-DF2's. Its new cases are too few for a pass. Of 6 processes that grew the metal, it grew it in 3, but all of those are just old cases with one more dose. In 6 that grew an oxide or a nitride, it grew no metal, but nothing else either. For 7 precursors, its temperatures of decomposition were a mean 219 K from the published ones (42% of the absolute temperature; +162 K with its sign), or 120 K (23%; +40 K) if their carbon can become graphite, against 85 K for guessing their median. Many of the published ones are only upper bounds, and one is disputed. On the old cases, which are no test of the changes, it grew the metal in 19 of the 24 that did (RPBE in 4, and rev-vdW-DF2 in 2 if every adsorbate crowds every other), and wrongly in 3 of the 11 that didn't. It was off by 78 K (16%; +58 K) in 18 lowest reported temperatures of growth, against 47 K for guessing, and by 267 K (50%; +255 K) in 8 of decomposition, or 126 K (24%; +37 K) with graphite, against 86 K. Temperatures outside 50 to 650 °C count as those ends, and without graphite 9 of the 15 precursors didn't decompose below 650 °C. Most of the processes that grew the metal burn the ligands of Ru, Rh or Ir, and none confirms the model's growth from a chloride, or of a silicide or an aluminide. The model also missed our pass mark on published processes for Co, Cu, Ni, Pt, W and four nitrides, with no silicide or aluminide among them. They were listed beforehand, but the model was then changed after runs on closely related cycles, and a few weren't calculated. In rev-vdW-DF2 it grew the metal in 13 of 15 that did (7 if every adsorbate crowds every other, and 4 in RPBE), though two of those were only a Cu precursor's own decomposition. The count stayed at 13 until more of nitrogen's steps were added, which made it 14, but that came after these results had been seen, so the gain is no test. It grew the metal in just 2 of 12 more that had been set aside as poorer tests. It grew a conducting nitride in 2 of 10 that did, and only from 450 °C. Of 28 that gave an oxide, another nitride or nothing, it wrongly grew the conductor in 11 (4 with that crowding), and nothing in 14. With O₂ or O₃ as the only co-reactant, all 12 processes of Co, Cu, Ni and W really gave oxides, but it gave the metal in 7. It was off by a mean 122 K (23% of the absolute temperature; +89 K with its sign) in 11 lowest reported temperatures of growth, most of all on the nitrides, against 79 K for guessing their median. In 11 temperatures of decomposition, many only bounds and none on Cu or Ni, it was off by 264 K (51%; +264 K), or 135 K (26%; +84 K) with graphite, against 66 K. Those figures count as 650 °C the 2 that didn't grow below that, and the 7 that didn't decompose (1 with graphite)."], "members": [{"member": "Al(C2H5)3", "note": "As the precursor lands, a ligand already lets go of much of its hold on the metal, so its binding includes that, and its first barriers aren't those of the whole molecule. Whether a search finds such a form is partly chance, and can make similar precursors' binding differ by over 2 eV. The precursor's carbon has no sink in the model's main runs, so any that stays shuts the face, and limits the growth by assumption. A lack of deposition by the precursor alone, or a window's upper end, is therefore no sign that it's stable. In the other limit, if its carbon can also become graphite with no barrier, which may be too easy, the precursor alone still stops up to 650 °C in rev-vdW-DF2. Other residues, or fragments that don't reach bare C, can still shut the face, so that is no sign of stability either. Near or below the simulated amounts of F*, DFT's layers rebuild the face or react, so their saturation is unsure, and a real face may go on reacting.", "rev-vdW-DF2": 0.0, "r²SCAN+rVV10": 0.0, "optB88-vdW": 0.0, "RPBE": 0.0}, {"member": "Al(CH3)2Cl and then H2", "note": "As the precursor lands, a ligand already lets go of much of its hold on the metal, so its binding includes that, and its first barriers aren't those of the whole molecule. Whether a search finds such a form is partly chance, and can make similar precursors' binding differ by over 2 eV. The precursor's carbon has no sink in the model's main runs, so any that stays shuts the face, and limits the growth by assumption. A lack of deposition by the precursor alone, or a window's upper end, is therefore no sign that it's stable. In the other limit, if its carbon can also become graphite with no barrier, which may be too easy, the precursor alone still stops up to 650 °C in rev-vdW-DF2. Other residues, or fragments that don't reach bare C, can still shut the face, so that is no sign of stability either. At 275 to 325 °C in r²SCAN+rVV10; 325 °C in optB88-vdW the cycles don't settle, but swing, and their mean is given. Such swings need the model's uniform layer, and may not be real. Near or below the simulated amounts of F* and O*, DFT's layers rebuild the face or react, so their saturation is unsure, and a real face may go on reacting.", "rev-vdW-DF2": 0.0, "r²SCAN+rVV10": 0.0, "optB88-vdW": 0.0, "RPBE": 0.0}, {"member": "Al(CH3)3", "note": "As the precursor lands, a ligand already lets go of much of its hold on the metal, so its binding includes that, and its first barriers aren't those of the whole molecule. Whether a search finds such a form is partly chance, and can make similar precursors' binding differ by over 2 eV. The precursor's carbon has no sink in the model's main runs, so any that stays shuts the face, and limits the growth by assumption. A lack of deposition by the precursor alone, or a window's upper end, is therefore no sign that it's stable. In the other limit, if its carbon can also become graphite with no barrier, which may be too easy, the precursor alone still stops up to 650 °C in rev-vdW-DF2. Other residues, or fragments that don't reach bare C, can still shut the face, so that is no sign of stability either. Near or below the simulated amounts of F*, DFT's layers rebuild the face or react, so their saturation is unsure, and a real face may go on reacting.", "rev-vdW-DF2": 0.0, "r²SCAN+rVV10": 0.0, "optB88-vdW": 0.0, "RPBE": 0.0}, {"member": "Al(CH3)3 and then H2", "note": "As the precursor lands, a ligand already lets go of much of its hold on the metal, so its binding includes that, and its first barriers aren't those of the whole molecule. Whether a search finds such a form is partly chance, and can make similar precursors' binding differ by over 2 eV. The precursor's carbon has no sink in the model's main runs, so any that stays shuts the face, and limits the growth by assumption. A lack of deposition by the precursor alone, or a window's upper end, is therefore no sign that it's stable. In the other limit, if its carbon can also become graphite with no barrier, which may be too easy, the precursor alone still stops up to 650 °C in rev-vdW-DF2. Other residues, or fragments that don't reach bare C, can still shut the face, so that is no sign of stability either. At 375 to 400 °C in rev-vdW-DF2; 300 to 325 °C in r²SCAN+rVV10; 375 to 400 °C in optB88-vdW the cycles don't settle, but swing, and their mean is given. Such swings need the model's uniform layer, and may not be real. Near or below the simulated amounts of F* and O*, DFT's layers rebuild the face or react, so their saturation is unsure, and a real face may go on reacting.", "rev-vdW-DF2": 0.0, "r²SCAN+rVV10": 0.0, "optB88-vdW": 0.0, "RPBE": 0.0}, {"member": "Al(CH3CH(CH2)CH3)3", "note": "As the precursor lands, a ligand already lets go of much of its hold on the metal, so its binding includes that, and its first barriers aren't those of the whole molecule. Whether a search finds such a form is partly chance, and can make similar precursors' binding differ by over 2 eV. The precursor's carbon has no sink in the model's main runs, so any that stays shuts the face, and limits the growth by assumption. A lack of deposition by the precursor alone, or a window's upper end, is therefore no sign that it's stable. In the other limit, if its carbon can also become graphite with no barrier, which may be too easy, the precursor alone still stops up to 650 °C in rev-vdW-DF2. Other residues, or fragments that don't reach bare C, can still shut the face, so that is no sign of stability either. Near or below the simulated amounts of F*, DFT's layers rebuild the face or react, so their saturation is unsure, and a real face may go on reacting.", "rev-vdW-DF2": 0.0, "r²SCAN+rVV10": 0.0, "optB88-vdW": 0.0, "RPBE": 0.0}, {"member": "Al(N(CH3)2)3 and then H2", "note": "As the precursor lands, a ligand already lets go of much of its hold on the metal, so its binding includes that, and its first barriers aren't those of the whole molecule. Whether a search finds such a form is partly chance, and can make similar precursors' binding differ by over 2 eV. The precursor's carbon has no sink in the model's main runs, so any that stays shuts the face, and limits the growth by assumption. A lack of deposition by the precursor alone, or a window's upper end, is therefore no sign that it's stable. In the other limit, if its carbon can also become graphite with no barrier, which may be too easy, the precursor alone still stops up to 650 °C in rev-vdW-DF2. Other residues, or fragments that don't reach bare C, can still shut the face, so that is no sign of stability either. Near or below the simulated amounts of Cu*, F* and O*, DFT's layers rebuild the face or react, so their saturation is unsure, and a real face may go on reacting.", "rev-vdW-DF2": 0.0, "r²SCAN+rVV10": 0.0, "optB88-vdW": 0.0, "RPBE": 0.0}, {"member": "AlCl3 and then H2", "note": "As the precursor lands, a ligand already lets go of much of its hold on the metal, so its binding includes that, and its first barriers aren't those of the whole molecule. Whether a search finds such a form is partly chance, and can make similar precursors' binding differ by over 2 eV. The precursor's carbon has no sink in the model's main runs, so any that stays shuts the face, and limits the growth by assumption. A lack of deposition by the precursor alone, or a window's upper end, is therefore no sign that it's stable. In the other limit, if its carbon can also become graphite with no barrier, which may be too easy, the precursor alone still stops up to 650 °C in rev-vdW-DF2. Other residues, or fragments that don't reach bare C, can still shut the face, so that is no sign of stability either. Near or below the simulated amounts of Cu*, F* and O*, DFT's layers rebuild the face or react, so their saturation is unsure, and a real face may go on reacting.", "rev-vdW-DF2": 0.0, "r²SCAN+rVV10": 0.0, "optB88-vdW": 0.0, "RPBE": 0.0}, {"member": "AlH(CH3)2", "note": "As the precursor lands, a ligand already lets go of much of its hold on the metal, so its binding includes that, and its first barriers aren't those of the whole molecule. Whether a search finds such a form is partly chance, and can make similar precursors' binding differ by over 2 eV. The precursor's carbon has no sink in the model's main runs, so any that stays shuts the face, and limits the growth by assumption. A lack of deposition by the precursor alone, or a window's upper end, is therefore no sign that it's stable. In the other limit, if its carbon can also become graphite with no barrier, which may be too easy, the precursor alone still stops up to 650 °C in rev-vdW-DF2. Other residues, or fragments that don't reach bare C, can still shut the face, so that is no sign of stability either. At 175 to 200 °C in optB88-vdW the cycles don't settle, but swing, and their mean is given. Such swings need the model's uniform layer, and may not be real. Near or below the simulated amounts of F* and O*, DFT's layers rebuild the face or react, so their saturation is unsure, and a real face may go on reacting.", "rev-vdW-DF2": 0.0, "r²SCAN+rVV10": 0.0, "optB88-vdW": 0.0, "RPBE": 0.0}, {"member": "AlH3(N(CH3)3)", "note": "As the precursor lands, a ligand already lets go of much of its hold on the metal, so its binding includes that, and its first barriers aren't those of the whole molecule. Whether a search finds such a form is partly chance, and can make similar precursors' binding differ by over 2 eV. The precursor's carbon has no sink in the model's main runs, so any that stays shuts the face, and limits the growth by assumption. A lack of deposition by the precursor alone, or a window's upper end, is therefore no sign that it's stable. In the other limit, if its carbon can also become graphite with no barrier, which may be too easy, the precursor alone still stops up to 650 °C in rev-vdW-DF2. Other residues, or fragments that don't reach bare C, can still shut the face, so that is no sign of stability either. Near or below the simulated amounts of F* and O*, DFT's layers rebuild the face or react, so their saturation is unsure, and a real face may go on reacting.", "rev-vdW-DF2": 0.0, "r²SCAN+rVV10": 0.0, "optB88-vdW": 0.0, "RPBE": 0.0}, {"member": "AlI3 and then H2", "note": "As the precursor lands, a ligand already lets go of much of its hold on the metal, so its binding includes that, and its first barriers aren't those of the whole molecule. Whether a search finds such a form is partly chance, and can make similar precursors' binding differ by over 2 eV. The precursor's carbon has no sink in the model's main runs, so any that stays shuts the face, and limits the growth by assumption. A lack of deposition by the precursor alone, or a window's upper end, is therefore no sign that it's stable. In the other limit, if its carbon can also become graphite with no barrier, which may be too easy, the precursor alone still stops up to 650 °C in rev-vdW-DF2. Other residues, or fragments that don't reach bare C, can still shut the face, so that is no sign of stability either. Up to 400 °C the film is etched as CuI in only some functionals (350 to 400 °C in RPBE), so that may be their error. At 350 °C that gas's vapour pressure is about 1e-5 Pa in rev-vdW-DF2, 1e-9 Pa in r²SCAN+rVV10, 1e-6 Pa in optB88-vdW and 1e2 Pa in RPBE. Near or below the simulated amounts of Cu*, F* and O*, DFT's layers rebuild the face or react, so their saturation is unsure, and a real face may go on reacting.", "rev-vdW-DF2": 0.0, "r²SCAN+rVV10": 0.0, "optB88-vdW": 0.0, "RPBE": 0.0}], "agreement": {"margin": 25.0, "all methods but RPBE": {"on_each_member's_sign": {"agree": 0, "disagree": 0, "too_close_to_tell": 10}, "on_each_pair's_order": {"agree": 0, "disagree": 0, "too_close_to_tell": 45}}, "all methods": {"on_each_member's_sign": {"agree": 0, "disagree": 0, "too_close_to_tell": 10}, "on_each_pair's_order": {"agree": 0, "disagree": 0, "too_close_to_tell": 45}}, "r²SCAN+rVV10 against rev-vdW-DF2": {"on_each_member's_sign": {"agree": 0, "disagree": 0, "too_close_to_tell": 10}, "on_each_pair's_order": {"agree": 0, "disagree": 0, "too_close_to_tell": 45}, "mean_difference": 0.0, "mean_absolute_difference_as_percent_of_the_mean_size": null, "mean_absolute_difference_in_changes_between_members_as_percent_of_their_mean_size": null}, "optB88-vdW against rev-vdW-DF2": {"on_each_member's_sign": {"agree": 0, "disagree": 0, "too_close_to_tell": 10}, "on_each_pair's_order": {"agree": 0, "disagree": 0, "too_close_to_tell": 45}, "mean_difference": 0.0, "mean_absolute_difference_as_percent_of_the_mean_size": null, "mean_absolute_difference_in_changes_between_members_as_percent_of_their_mean_size": null}, "RPBE against rev-vdW-DF2": {"on_each_member's_sign": {"agree": 0, "disagree": 0, "too_close_to_tell": 10}, "on_each_pair's_order": {"agree": 0, "disagree": 0, "too_close_to_tell": 45}, "mean_difference": 0.0, "mean_absolute_difference_as_percent_of_the_mean_size": null, "mean_absolute_difference_in_changes_between_members_as_percent_of_their_mean_size": null}}}]}